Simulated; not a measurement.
{"formula": "Ti8PtAg3", "space_group": "P4/mmm", "property": "orbital make-up of the electronic states", "method": {"name": "r²SCAN, with Löwdin's projections of the states", "program": "our DFT code", "known_error": "In our tests on 61 crystals, our DFT code and VASP agreed within 0.05 eV on a centre and 1 point on a share nine times in ten, but another choice of orbitals often changes a share by 10 to 60% of itself, and typically moves a centre by 0.1 eV, or by 0.3 for an early metal's d and 0.7 for a metal's p."}, "notes": ["Our DFT code projects the states on free atoms' orbitals, made orthogonal by Löwdin's method, and our own script averages over energy, so counts and shares are approximate.", "A shell's centre is the mean energy of the middle 80% of its filled states, over all its element's atoms, and its marks are the means around their 10% and 90% points. Its count includes its share of the bonds, so a formally empty shell has one too.", "Energies are from the Fermi level, and states are counted down to −12 eV, or −17 for Ti 3d. A shell may have gaps between its marks, so its centre is a mean and needn't be a level. Weight in a distant band can pull a mark far out, and the centre too.", "Densities of states are of both spins, and are converged to about 5%, except beside narrow peaks and in dips. Those at the Fermi level are averaged over about 0.1 eV, so beside a steep edge they take in its tail.", "The rest of the states lies in shells that aren't named, such as most elements' outer s, or in no orbital, as between the atoms. Most metals' empty p shells aren't projected on, so their neighbours' counts and shares take in part of that weight.", "These states are calculated without spin–orbit coupling, which would split Pt 5d."], "structure": {"cell": {"a": 2.994, "c": 22.576}, "sites": [["Ti", "2g", 0, 0, 0.1566], ["Ti", "2g", 0, 0, 0.3316], ["Ti", "2h", 0.5, 0.5, 0.0761], ["Ti", "2h", 0.5, 0.5, 0.4125], ["Pt", "1a", 0, 0, 0], ["Ag", "1b", 0, 0, 0.5], ["Ag", "2h", 0.5, 0.5, 0.2434]], "relaxed_in": "r²SCAN", "starting_structure": "a guess, made by putting other elements into a structure that a learned potential had relaxed, and scaling its cell"}, "values": {"filled_shells": {"Ti 3d": {"electrons_per_atom": 2.9, "centre_eV": -1.44, "lower_mark_eV": -4.0, "upper_mark_eV": -0.5}, "Pt 5d": {"electrons_per_atom": 8.9, "centre_eV": -4.36, "lower_mark_eV": -5.6, "upper_mark_eV": -2.3}, "Ag 4d": {"electrons_per_atom": 9.7, "centre_eV": -5.42, "lower_mark_eV": -6.1, "upper_mark_eV": -4.4}}, "states_at_the_fermi_level_per_eV_per_atom": 0.52, "mean_states_per_eV_per_atom_in_ranges_from_the_fermi_level": {"−1.5 to 0 eV": 1.05, "−0.3 to 0 eV": 0.54, "0 to 0.3 eV": 0.56, "0 to 1.5 eV": 1.47}, "shares_at_the_fermi_level_percent": {"Ti 3d": 67, "Pt 5d": 8, "Ag 4d": 2, "the rest": 24}, "states_at_the_fermi_level_per_eV_per_atom_of_its_element": {"Ti 3d": 0.52, "Pt 5d": 0.47, "Ag 4d": 0.041}}, "ground_state": {"method": "r²SCAN", "program": "our DFT code", "energy_above_hull_meV_per_atom": 56, "magnetic_order": "none"}, "notes_on_the_results": {"notes": ["Within 1.5 eV of the Fermi level the density of states, per eV and atom and averaged over about 0.1 eV, is highest (2.35) at +1.00 eV. Within 1.5 eV of the Fermi level it is lowest (0.52) at the Fermi level."]}, "run_times": {"this_property": ["Our DFT code, r²SCAN single point with density of states (12 atoms, 432 k-points, 1,452-point k-mesh for the density of states): 23 s on 16 vCPUs (AMD EPYC)."]}}